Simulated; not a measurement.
{"series": "Adsorption of the hydrides of group 15 on fluorinated bixbyite In₂O₃(111), with 3.4 bridging F per nm²", "what_changes": "the element", "about": "These values are gathered from the members' own records, and the series may have further members that aren't given here. A pair of members is compared in the methods that have both. The methods disagree on it if two put it in opposite orders, each by more than any stated margin, and it's otherwise too close to tell if one is within that margin. Signs are counted likewise. A percentage is null where the mean size is within the margin. Agreement between methods doesn't show that they're right.", "quantities": [{"quantity": "adsorption energy, in eV", "methods_and_checks": ["Plane-wave PAW DFT, with one adsorbate in a periodic slab's cell. A learned potential proposed the poses, r²SCAN+rVV10 relaxed the best, and the other functionals took its lowest structure, which they relaxed again on metals and left as it was elsewhere, so another form may be lower in them. Each value is for the lowest structure found in which the adsorbate stays whole, counted from the clean slab and the free adsorbate, and is negative for binding. A member that reacted in every start, or in effect in its lowest structure, is missing. Reactions weren't searched for and no barrier was calculated, so a member with no remark on a lower product may be only metastable too. Members can also differ in their cell, as each one's coverage shows, and unlike surfaces in their slab's thickness and in how fully they're ended."], "members": [{"member": "NH3", "note": "0.6 per nm²; N bonded to the surface's In at 2.29 Å, hydrogen-bonded; its class is unchecked against measurements", "r²SCAN+rVV10": -1.34, "rev-vdW-DF2": -1.19, "RPBE-D3": -1.05, "HSE06-D3": -1.32, "ωB97M-V": -1.3}, {"member": "PH3", "note": "0.6 per nm²; P bonded to the surface's In at 2.73 Å; its class is unchecked against measurements", "r²SCAN+rVV10": -0.85, "rev-vdW-DF2": -0.73, "RPBE-D3": -0.66, "HSE06-D3": -0.91, "ωB97M-V": -0.8}, {"member": "AsH3", "note": "0.6 per nm²; As bonded to the surface's In at 2.84 Å; its class is unchecked against measurements; its own record has a doubt", "r²SCAN+rVV10": -0.73, "rev-vdW-DF2": -0.59, "RPBE-D3": -0.56, "HSE06-D3": -0.83, "ωB97M-V": -0.7}], "agreement": {"margin": 0.05, "all methods": {"on_each_member's_sign": {"agree": 3, "disagree": 0}, "on_each_pair's_order": {"agree": 3, "disagree": 0}}, "rev-vdW-DF2 against r²SCAN+rVV10": {"on_each_member's_sign": {"agree": 3, "disagree": 0}, "on_each_pair's_order": {"agree": 3, "disagree": 0}, "mean_difference": 0.137, "mean_absolute_difference_as_percent_of_the_mean_size": 14.0, "mean_absolute_difference_in_changes_between_members_as_percent_of_their_mean_size": 4.9}, "RPBE-D3 against r²SCAN+rVV10": {"on_each_member's_sign": {"agree": 3, "disagree": 0}, "on_each_pair's_order": {"agree": 3, "disagree": 0}, "mean_difference": 0.217, "mean_absolute_difference_as_percent_of_the_mean_size": 22.3, "mean_absolute_difference_in_changes_between_members_as_percent_of_their_mean_size": 19.7}, "HSE06-D3 against r²SCAN+rVV10": {"on_each_member's_sign": {"agree": 3, "disagree": 0}, "on_each_pair's_order": {"agree": 3, "disagree": 0}, "mean_difference": -0.0467, "mean_absolute_difference_as_percent_of_the_mean_size": 6.2, "mean_absolute_difference_in_changes_between_members_as_percent_of_their_mean_size": 19.7}, "ωB97M-V against r²SCAN+rVV10": {"on_each_member's_sign": {"agree": 3, "disagree": 0}, "on_each_pair's_order": {"agree": 3, "disagree": 0}, "mean_difference": 0.04, "mean_absolute_difference_as_percent_of_the_mean_size": 4.1, "mean_absolute_difference_in_changes_between_members_as_percent_of_their_mean_size": 3.3}}}]}